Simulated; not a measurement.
{"formula": "LaAsS", "space_group": "Pnma", "property": "Bader charges", "method": {"name": "r²SCAN, with Bader's analysis of the density", "program": "our DFT code", "known_error": "In our tests on over 100 crystals, our DFT code's and VASP's mean charges of an element differed by 0.01 e in the median, and by about 0.3 e at most, in perchlorates, where our DFT code's match a calculation with all the electrons."}, "notes": ["A Bader charge is not an oxidation state: in a salt it's usually smaller, and in an alloy it also counts how the atoms share the space.", "Our own script averages the atoms' charges, and gives any maximum of the density on a bond between two like atoms of a non-metal or metalloid to those atoms.", "The remaining notes are on the crystal's structure and ground state.", "A crystal with this formula and space group has been made, but this one began from another, predicted structure, and needn't have the same arrangement of atoms."], "caution": "The crystal's structure or ground state is in some doubt; see the notes after the results.", "values": {"mean_charges_e": {"La": 1.83, "As": -0.53, "S": -1.3}, "mean_basin_volumes_Å3": {"La": 20.7, "As": 25.1, "S": 27.1}}, "structure": {"cell": {"a": 5.751, "b": 5.74, "c": 17.665}, "sites": [["La", "4c", 0.0099, 0.25, 0.1439], ["La", "4c", 0.4893, 0.25, 0.8501], ["As", "8d", 0.213, 0.0332, 0.5021], ["S", "4c", 0.0087, 0.25, 0.3123], ["S", "4c", 0.4926, 0.25, 0.6831]], "relaxed_in": "r²SCAN", "starting_structure": "a guess, made by putting other elements into another crystal's structure, and relaxing or resizing it with learned potentials"}, "ground_state": {"method": "r²SCAN", "program": "our DFT code", "energy_above_hull_meV_per_atom": 0, "magnetic_order": "none"}, "notes_on_the_results": {"notes": ["The remaining notes are on the crystal's structure and ground state.", "Learned potentials relaxed some other structures of this formula and put them higher, and DFT didn't calculate them, so one may still be lower.", "In r²SCAN, a gap as narrow as this crystal's is often half the real one, or less."]}, "run_times": {"this_property": ["Our DFT code, r²SCAN single point with Bader charges (24 atoms, 80 k-points): 25 s on 16 vCPUs (AMD EPYC)."]}}